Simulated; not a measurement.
{"material": "amorphous Si₅₈Sr₄₂ oxide", "family": "silicate, aluminate and oxynitride glasses", "design": {"Al": 0, "Mg": 0, "Sr": 42, "La": 0, "Y": 0, "Sc": 0, "Ta": 0, "Ti": 0, "nitrogen": 0}, "nominal_atomic_percent": {"Si": 22.48, "Sr": 16.28, "O": 61.24}, "method": "One small cell of this glass, which a learned potential quenched from the melt. r²SCAN in the DFT code relaxed the atoms without spin, in a cell whose volume the potential had set, and HSE06 was run on the result. A gap lies between a cell's highest filled and lowest empty levels at Γ, so tail and defect states count. The formation energy is from the elements' crystals and O₂ and N₂ molecules, with no correction. The quench is many orders of magnitude faster than any real melt's, and the glass has no hydrogen or pores, so a deposited film may be denser or lighter. This composition may crystallise or unmix when it is really melted.", "check_against_measurements": "None of these values has been checked against measurements.", "atoms_in_the_cell": {"O": 49, "Si": 18, "Sr": 13}, "shows_crystalline_order": false, "formation_energy_ev_per_atom": -3.111, "r2scan_gap_ev": 4.267, "hse06_gap_ev": 5.358, "relaxation": {"converged": true, "steps": 7, "energy_change_ev": -0.102, "largest_force_left_ev_per_angstrom": 0.055}, "structure_from_the_learned_potential": {"cubic_cell_side_angstrom": 10.67, "positions_angstrom": {"O": [[7.985, 7.127, 8.144], [8.909, 5.288, 9.625], [7.11, 6.757, 2.837], [0.911, 8.851, 1.457], [4.662, 4.756, 2.868], [0.303, 4.537, 0.848], [5.315, 9.709, 2.84], [4.561, 3.981, 10.555], [1.3, 10.068, 7.597], [10.372, 8.199, 6.273], [3.722, 10.229, 8.716], [9.067, 9.534, 1.495], [8.152, 2.291, 3.9], [9.512, 3.54, 5.912], [8.064, 1.488, 0.306], [1.575, 1.195, 5.139], [1.624, 0.533, 9.926], [2.816, 2.974, 3.392], [10.368, 8.771, 3.733], [1.449, 5.418, 4.016], [8.233, 4.742, 1.644], [1.681, 5.365, 6.711], [3.459, 5.561, 8.689], [3.433, 9.622, 1.004], [5.099, 9.77, 6.497], [2.959, 0.333, 3.15], [0.69, 5.155, 8.98], [4.899, 1.087, 1.251], [7.389, 2.951, 8.872], [2.264, 3.181, 8.313], [7.575, 7.082, 0.28], [7.506, 4.692, 4.697], [2.934, 7.094, 1.275], [3.689, 4.555, 5.311], [6.068, 6.886, 5.173], [6.061, 5.859, 9.271], [8.275, 9.524, 5.335], [7.019, 2.554, 6.295], [2.021, 8.536, 9.772], [0.708, 1.836, 2.663], [9.103, 0.885, 8.563], [5.235, 3.867, 7.896], [9.938, 2.952, 9.7], [8.77, 6.893, 4.811], [9.638, 6.976, 1.941], [6.313, 9.612, 8.873], [5.26, 2.513, 4.179], [5.443, 1.318, 8.018], [3.089, 7.152, 5.323]], "Si": [[7.304, 6.277, 4.423], [10.293, 4.511, 10.091], [7.638, 6.329, 9.476], [2.442, 5.654, 5.244], [4.196, 3.681, 4.004], [4.841, 4.777, 9.208], [2.087, 4.752, 8.179], [4.165, 10.597, 2.107], [5.195, 10.341, 7.985], [2.088, 9.985, 8.975], [8.089, 3.215, 5.201], [6.3, 2.673, 7.72], [10.123, 8.523, 2.122], [8.553, 2.021, 9.543], [8.163, 6.323, 1.637], [9.389, 8.425, 5.022], [1.957, 1.585, 3.639], [2.329, 8.451, 0.716]], "Sr": [[10.49, 0.753, 0.803], [6.868, 9.922, 0.627], [10.224, 4.01, 3.134], [1.792, 9.334, 5.401], [0.493, 1.788, 7.255], [2.64, 4.784, 1.477], [5.013, 7.344, 7.136], [3.656, 1.81, 9.886], [9.838, 5.834, 6.917], [8.655, 9.396, 7.766], [6.407, 0.368, 4.715], [4.573, 7.285, 3.216], [6.495, 3.053, 1.965]]}}, "structure_relaxed_by_dft": {"cubic_cell_side_angstrom": 10.67, "positions_angstrom": {"O": [[7.978, 7.116, 8.158], [8.929, 5.28, 9.638], [7.126, 6.742, 2.832], [0.907, 8.844, 1.475], [4.653, 4.743, 2.904], [0.317, 4.472, 0.823], [5.313, 9.724, 2.826], [4.49, 4.02, 10.561], [1.397, 10.007, 7.544], [10.335, 8.217, 6.261], [3.76, 10.237, 8.775], [9.072, 9.52, 1.455], [8.137, 2.312, 3.905], [9.465, 3.626, 5.883], [8.136, 1.486, 0.279], [1.502, 1.19, 5.132], [1.593, 0.571, 9.824], [2.804, 2.99, 3.452], [10.31, 8.75, 3.717], [1.459, 5.421, 4.005], [8.25, 4.717, 1.66], [1.673, 5.395, 6.7], [3.487, 5.587, 8.634], [3.372, 9.696, 1.027], [5.149, 9.748, 6.554], [2.998, 0.351, 3.212], [0.719, 5.174, 8.985], [4.891, 1.122, 1.272], [7.408, 2.965, 8.886], [2.289, 3.206, 8.282], [7.574, 7.039, 0.28], [7.386, 4.682, 4.674], [2.97, 7.132, 1.279], [3.693, 4.574, 5.334], [6.072, 6.937, 5.146], [6.079, 5.81, 9.275], [8.212, 9.472, 5.298], [7.033, 2.541, 6.311], [2.014, 8.569, 9.792], [0.75, 1.818, 2.624], [9.083, 0.88, 8.489], [5.211, 3.818, 7.924], [9.97, 2.948, 9.61], [8.772, 6.843, 4.822], [9.647, 6.954, 1.916], [6.334, 9.6, 8.95], [5.249, 2.496, 4.211], [5.506, 1.289, 8.062], [3.088, 7.17, 5.299]], "Si": [[7.294, 6.274, 4.422], [10.316, 4.489, 10.069], [7.648, 6.302, 9.478], [2.45, 5.666, 5.23], [4.201, 3.673, 4.049], [4.826, 4.767, 9.207], [2.102, 4.769, 8.155], [4.161, 10.629, 2.123], [5.226, 10.321, 8.042], [2.115, 9.988, 8.953], [8.052, 3.25, 5.197], [6.316, 2.658, 7.742], [10.108, 8.506, 2.105], [8.588, 2.016, 9.5], [8.174, 6.291, 1.636], [9.349, 8.397, 5.009], [1.961, 1.592, 3.655], [2.334, 8.473, 0.729]], "Sr": [[10.524, 0.726, 0.8], [6.869, 9.995, 0.653], [10.229, 3.955, 3.157], [1.757, 9.347, 5.328], [0.528, 1.754, 7.287], [2.603, 4.82, 1.544], [4.974, 7.317, 7.093], [3.639, 1.835, 9.891], [9.861, 5.86, 6.939], [8.597, 9.388, 7.74], [6.378, 0.369, 4.746], [4.609, 7.284, 3.2], [6.47, 3.087, 2.022]]}}, "run_times": ["a learned potential's quench at 7 K/ps in LAMMPS, 4 melts to a run, 4 runs (400 atoms): 2,784 to 5,214 s each on 4 vCPUs (AMD EPYC).", "a learned potential's quench of 6 small cells in LAMMPS (80 atoms): 303 s on 4 vCPUs (AMD EPYC).", "r²SCAN relaxation, 6 runs (80 atoms): 40 to 64 s each on 16 vCPUs (Intel Xeon).", "r²SCAN single point, 6 runs (80 atoms): 7 to 14 s each on 16 vCPUs (Intel Xeon).", "HSE06 single point, 6 runs (80 atoms): 21 to 28 s each on 16 vCPUs (Intel Xeon)."]}